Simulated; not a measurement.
{"formula": "Ba2Al6O11", "space_group": "Pnnm", "property": "dielectric response", "method": {"name": "r²SCAN perturbation theory, at 0 K", "program": "dft", "known_error": "In our tests against measurements, in r²SCAN, electronic permittivities of main-group and closed-shell compounds were typically 4% too high (65 crystals), and static ones under 20 were 4% off (85, mostly measured at room temperature)."}, "notes": ["The indices and the reflectance, at normal incidence, hold well below the gap and above the vibrations, and the polarisability is by Clausius and Mossotti's relation. A single permittivity is a mean over directions, and the single index and the reflectance follow from the mean electronic permittivity. The principal indices are listed lowest first, and the birefringence is their spread.", "Tensors have x along a and y in the plane of a and b, and a Born tensor is that of the atom at its site's listed position, with a row for each direction of the field. An element's sites are numbered in the structure's order.", "The listed frequencies are harmonic, at Γ and transverse, with each degenerate set given once. Stability away from Γ wasn't calculated.", "The remaining notes are on the crystal's structure and ground state.", "The gap in r²SCAN is typically 20 to 30% too narrow, by our tests."], "values": {"static_permittivity": 10.1, "electronic_permittivity": 3.01, "ionic_permittivity": 7.05, "refractive_index": 1.73, "principal_refractive_indices": [1.726, 1.73, 1.748], "birefringence": 0.023, "reflectance_below_the_gap": 0.072, "electronic_polarisability_Å3_per_formula_unit": 22.8, "static_permittivity_tensor": [[10.2, 0, 0], [0, 9.93, 0], [0, 0, 10.1]], "electronic_permittivity_tensor": [[2.99, 0, 0], [0, 3.06, 0], [0, 0, 2.98]], "born_charges_e": [{"site": "Ba1", "mean": 2.65, "tensor": [[2.54, -0.14, 0], [-0.12, 2.76, 0], [0, 0, 2.66]]}, {"site": "Ba2", "mean": 2.71, "tensor": [[2.56, -0.04, 0], [-0.04, 3.13, 0], [0, 0, 2.43]]}, {"site": "Al1", "mean": 2.99, "tensor": [[3.04, 0.01, 0], [0.15, 2.9, 0], [0, 0, 3.03]]}, {"site": "Al2", "mean": 2.89, "tensor": [[3.22, 0.06, 0], [0.11, 2.49, 0], [0, 0, 2.97]]}, {"site": "Al3", "mean": 2.86, "tensor": [[2.97, 0.08, 0], [0.04, 2.51, 0], [0, 0, 3.12]]}, {"site": "Al4", "mean": 2.63, "tensor": [[2.6, 0.01, -0.03], [0.07, 2.65, -0.08], [0, -0.03, 2.64]]}, {"site": "Al5", "mean": 2.58, "tensor": [[2.54, 0, 0.04], [0.04, 2.73, 0], [0.09, 0.06, 2.48]]}, {"site": "O1", "mean": -2.0, "tensor": [[-1.71, 0.11, 0], [0.13, -1.73, 0], [0, 0, -2.55]]}, {"site": "O2", "mean": -2.01, "tensor": [[-2.08, 0.28, 0], [0.23, -1.99, 0], [0, 0, -1.96]]}, {"site": "O3", "mean": -1.95, "tensor": [[-1.99, -0.14, 0], [-0.12, -1.81, 0], [0, 0, -2.04]]}, {"site": "O4", "mean": -1.94, "tensor": [[-1.79, 0.16, 0.06], [0.13, -2.32, -0.31], [0.06, -0.34, -1.71]]}, {"site": "O5", "mean": -1.96, "tensor": [[-2.03, -0.18, -0.16], [-0.19, -2.07, -0.14], [-0.2, -0.1, -1.76]]}, {"site": "O6", "mean": -1.95, "tensor": [[-2.03, 0.33, -0.03], [0.28, -1.85, -0.12], [-0.08, -0.11, -1.98]]}, {"site": "O7", "mean": -1.97, "tensor": [[-1.99, 0.09, 0.15], [0.05, -1.91, -0.15], [0.12, -0.15, -2.0]]}], "infrared_active_frequencies_cm-1": [51, 79, 83, 83, 83, 94, 95, 102, 107, 109, 134, 143, 152, 152, 177, 180, 196, 199, 201, 202, 218, 236, 245, 263, 264, 271, 285, 287, 296, 305, 313, 321, 324, 326, 336, 346, 348, 350, 353, 384, 385, 390, 392, 397, 411, 414, 428, 429, 430, 431, 452, 454, 466, 477, 478, 505, 510, 515, 517, 517, 538, 542, 543, 550, 555, 588, 590, 603, 608, 619, 627, 629, 635, 655, 659, 684, 688, 745, 746, 778, 792, 797, 815, 821, 835, 858, 867, 870, 878, 891, 915], "permittivity_that_each_adds": [0.01, 0.04, 0.27, 0.9, 0.03, 0.26, 0.08, 0.0, 0.0, 0.27, 0.53, 0.92, 0.11, 0.39, 0.17, 0.01, 0.01, 0.1, 0.0, 0.03, 0.02, 0.0, 0.02, 0.04, 0.01, 0.0, 0.02, 0.0, 0.03, 0.03, 0.02, 0.0, 0.0, 0.01, 0.01, 0.01, 0.1, 0.0, 0.0, 0.21, 0.0, 0.09, 0.02, 0.02, 0.09, 0.24, 0.07, 0.05, 0.01, 0.03, 0.04, 0.32, 0.1, 0.0, 0.09, 0.1, 0.0, 0.01, 0.0, 0.0, 0.11, 0.05, 0.05, 0.04, 0.0, 0.0, 0.02, 0.01, 0.04, 0.07, 0.0, 0.01, 0.02, 0.0, 0.11, 0.11, 0.0, 0.03, 0.12, 0.05, 0.04, 0.03, 0.06, 0.03, 0.04, 0.01, 0.0, 0.01, 0.04, 0.03, 0.0], "other_optical_frequencies_cm-1": [44, 57, 60, 64, 76, 78, 83, 87, 93, 101, 105, 110, 114, 118, 132, 134, 136, 142, 142, 157, 173, 173, 176, 202, 206, 207, 208, 227, 229, 238, 243, 247, 251, 257, 259, 272, 272, 273, 273, 283, 287, 288, 290, 295, 297, 306, 310, 313, 315, 318, 356, 359, 367, 367, 368, 372, 376, 381, 382, 385, 385, 391, 398, 406, 413, 420, 423, 427, 428, 434, 438, 448, 455, 457, 459, 462, 463, 466, 468, 477, 478, 480, 483, 490, 503, 506, 506, 513, 516, 529, 536, 548, 562, 567, 569, 569, 577, 580, 599, 605, 618, 622, 634, 637, 641, 646, 654, 690, 706, 706, 723, 724, 747, 779, 787, 788, 797, 797, 797, 812, 813, 815, 821, 855, 858, 868, 868, 874, 877, 880, 914, 915, 915, 937], "highest_polar_longitudinal_frequency_cm-1": 936}, "structure": {"cell": {"a": 4.923, "b": 22.766, "c": 8.483}, "sites": [["Ba", "4g", 0.0305, 0.1558, 0], ["Ba", "4g", 0.3936, 0.6386, 0], ["Al", "2a", 0, 0, 0], ["Al", "2c", 0, 0.5, 0], ["Al", "4e", 0, 0, 0.3327], ["Al", "8h", 0.011, 0.4274, 0.3194], ["Al", "8h", 0.1129, 0.2869, 0.2039], ["O", "4g", 0.0649, 0.2953, 0], ["O", "4g", 0.3274, 0.4579, 0], ["O", "4g", 0.3338, 0.0565, 0], ["O", "8h", 0.011, 0.3501, 0.3058], ["O", "8h", 0.0365, 0.7792, 0.2644], ["O", "8h", 0.1519, 0.9538, 0.1626], ["O", "8h", 0.1763, 0.5461, 0.1601]], "relaxed_in": "r²SCAN", "starting_structure": "a guess, made by putting other elements into another crystal's structure, and relaxing or resizing it with learned potentials"}, "ground_state": {"method": "r²SCAN", "program": "dft", "energy_above_hull_meV_per_atom": 0, "magnetic_order": "none"}, "notes_on_the_results": {"notes": ["Of the 7.05 that the ions add to the mean permittivity, 0.92 comes from the vibration at 143 cm⁻¹ (kinetic energy 44% O, 38% Ba and 18% Al) and 0.90 from that at 83 cm⁻¹ (58% Ba, 23% O and 19% Al). The lowest vibration that adds 0.1 or more is at 83 cm⁻¹ (90% Ba), and adds 0.27. The polar vibrations' mean frequency, weighted by what each adds and taken over inverse squares, is 141 cm⁻¹.", "The lowest optical vibration's kinetic energy is 79% Ba and 12% O, and the highest one's 68% O and 31% Al.", "The structure's symmetry forbids piezoelectricity."]}, "run_times": {"this_property": ["r²SCAN DFPT Γ-point phonons, permittivity and Born charges with their ground state (76 atoms, 15 k-points, further k-points of its own for the field's response): 10 min on 16 vCPUs (Intel Xeon)."]}}